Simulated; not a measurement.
{"material": "P4₂/mnm MgF₂(101) on P2₁/c Pb₂O₃(10-2)", "family": "junctions of semiconductors and insulators", "design": {"substrate": "Pb2O3", "film": "MgF2", "fit": 1}, "method": "One abrupt interface between two stoichiometric slabs in vacuum, at 0 K, with the film strained to the substrate. Indices are on the axes of each space group's standard setting. Each crystal was relaxed beforehand in r²SCAN+rVV10 in VASP. The learned potential PET-MAD ranked its faces and endings, and with D3 chose the arrangement, and but for magnetic metals and some other magnets set the film's thinning and inner displacements and each slab's far face, which DFT holds as they are. r²SCAN+rVV10 in our DFT code (PAW, 480 eV, dipole correction) relaxed up to 6 Å on each side of the interface, and the same atoms of each slab alone, for up to three pairs of endings. The values are those of the pair with the highest work of separation less the cost of its two cuts, which is the potential's less what the bare slabs gain in DFT. Band edges are those of the unstrained bulk crystals in HSE06, plus any spin–orbit shift from r²SCAN in VASP, lined up by the atoms' potentials in each slab's middle, and followed to the interface along any field there.", "check_against_measurements": {"summary": "The valence offsets were compared with published measurements on 103 pairs, whatever face was measured, and the conduction offsets on 40, many of them derived from measured gaps. They were 0.91 and 0.93 eV off (root mean square). Half of the valence offsets were within 0.38 eV, but 19 missed by over 1 eV, and the worst by 3.9 eV. Sorted afterwards, those with a face that is said to be made neutral by a partly filled plane, or with a warning of a field, did no better than predicting no change, and those with a gap of over 6 eV were about 1.2 eV off. The work and the dipole are unchecked. About a fifth of the library was added after this comparison: most of its magnets, ordered alloys and semimetals, every crystal of over 24 atoms, and those with Pr, Nd or a noble gas.", "properties": {"valence offset": {"bar": "missed, with a mean error in a change of 0.92 eV, against a bar of 0.35 and 1.76 for predicting no change", "least_change_taken_as_resolved": "0.95 eV"}, "conduction offset": {"bar": "missed, with a mean error in a change of 0.70 eV, against a bar of 0.35 and 1.42 for predicting no change", "least_change_taken_as_resolved": "0.95 eV"}}}, "warnings": ["Nothing tests how far the two crystals would react in time, or whether this interface could be grown. Other faces, endings or oxygen contents can give very different values."], "caution": "Some of these results are doubtful; see the notes after them.", "substrate": {"formula": "Pb2O3", "space_group": "P2_1/c", "lattice_lengths_A": [7.562, 5.659, 7.824], "face": "(10-2)", "cells_in_the_ending": 1, "outer_planes_before_relaxing": "Pb₂O₂, Pb₂O₄ at 0.8 Å, Pb₂O₄ at 1.9 Å, Pb₂O₂ at 2.6 Å", "on_the_relaxed_bare_face": "each element's outermost atom lies at a depth of 0.0 Å for O and 0.0 Å for Pb", "hse06_gap_eV": 1.99, "r2scan_rvv10_gap_without_spin_orbit_coupling_eV": 1.41, "spin_orbit_coupling_included": true, "bare_ionisation_energy_eV": 6.11, "bare_electron_affinity_eV": 4.12}, "film": {"formula": "MgF2", "space_group": "P4_2/mnm", "lattice_lengths_A": [4.586, 4.586, 3.027], "face": "(101)", "cells_in_the_ending": 1, "outer_planes_before_relaxing": "F₂, Mg₂ at 0.8 Å, F₂ at 1.5 Å, F₂ at 2.5 Å", "on_the_relaxed_bare_face": "each element's outermost atom lies at a depth of 0.0 Å for F and 0.7 Å for Mg", "note": "The lattice lengths are the unstrained crystal's, and the bare levels the strained film's.", "hse06_gap_eV": 9.63, "r2scan_rvv10_gap_without_spin_orbit_coupling_eV": 8.14, "spin_orbit_coupling_included": false, "bare_ionisation_energy_eV": 10.49, "bare_electron_affinity_eV": 0.86}, "fit": "3 cells of MgF₂(101) on 1 of Pb₂O₃(10-2), with [10-1] along [010], in 79.5 Å² and 264 atoms; the film is strained by +3.0% and +2.1% in the plane and −1.7% along its normal", "values": {"valence_offset_eV": -3.36, "conduction_offset_eV": 4.28, "work_of_separation_J_per_m2": 0.62, "shortest_distance_across_A": 1.94, "interface_dipole_eV": 1.01, "alignment": "straddling (type I), with the lower conduction edge in Pb₂O₃ and the higher valence edge in Pb₂O₃"}, "standard_errors": {}, "definitions": {"valence_offset_eV": "The film's valence edge less the substrate's.", "conduction_offset_eV": "The film's conduction edge less the substrate's.", "work_of_separation_J_per_m2": "The energy to part the interface into two relaxed slabs, with the film still strained.", "shortest_distance_across_A": "The shortest distance between an atom of the substrate and one of the film.", "interface_dipole_eV": "How far joining raises the film's levels against the substrate's, from where a common vacuum level puts them."}, "search": ["the learned potential PET-MAD, with D3's dispersion, relaxed 32 placings, and has a work of separation of 0.64 J/m² for this one", "Pb₂O₃ ends, before relaxing and in one cell of its face, in Pb₂O₂, Pb₂O₄ at 0.8 Å, Pb₂O₄ at 1.9 Å, Pb₂O₂ at 2.6 Å", "MgF₂ ends, before relaxing and in one cell of its face, in F₂, Mg₂ at 0.8 Å, F₂ at 1.5 Å, F₂ at 2.5 Å"], "other_endings": [], "bonding": "shortest distance across 1.94 Å (Mg–O, the film's atom first); contacts within 1.17 times their covalent radii and 0.7 Å of both atoms' shortest: Mg–O 3.8 per nm² at 1.94–2.19 Å, F–Pb 1.3 per nm² at 2.37 Å, Mg–Pb 1.3 per nm² at 3.17 Å", "structure": {"cell_A": [[5.659, 0.0, 0.0], [0.0, 14.047, 0.0], [0.0, 0.0, 56.0]], "symbols": "O O Pb Pb O O Pb Pb O O O O Pb Pb O O Pb Pb O O O O Pb Pb O O Pb Pb O O O O Pb Pb O O Pb Pb O O O O Pb Pb O O Pb Pb O O O O Pb Pb O O Pb Pb O O O O Pb Pb O O Pb Pb O O O O Pb Pb O O Pb Pb O O O O Pb Pb O O Pb Pb O O O O Pb Pb O O Pb Pb O O O O Pb Pb O O Pb Pb O O O O Pb Pb O O Pb Pb O O F F Mg Mg F F F F Mg Mg F F F F Mg Mg F F F F Mg Mg F F F F Mg Mg F F F F Mg Mg F F F F Mg Mg F F F F Mg Mg F F F F Mg Mg F F F F Mg Mg F F F F Mg Mg F F F F Mg Mg F F F F Mg Mg F F F F Mg Mg F F F F Mg Mg F F F F Mg Mg F F F F Mg Mg F F F F Mg Mg F F F F Mg Mg F F F F Mg Mg F F F F Mg Mg F F F F Mg Mg F F F F Mg Mg F F F F Mg Mg F F", "substrate_atoms": 120, "positions_from_the_learned_potential_A": [[2.27, 9.86, 6.77], [0.56, 2.83, 6.77], [1.36, 12.48, 6.78], [1.47, 5.46, 6.78], [3.52, 12.43, 7.41], [4.97, 5.41, 7.42], [4.4, 3.39, 7.66], [4.09, 10.41, 7.66], [5.06, 8.5, 7.67], [3.43, 1.47, 7.67], [0.34, 11.11, 8.38], [2.49, 4.09, 8.39], [1.53, 2.01, 8.52], [1.3, 9.03, 8.53], [2.02, 7.03, 8.44], [0.81, 0.0, 8.44], [4.2, 6.82, 9.14], [4.28, 13.84, 9.13], [3.08, 9.96, 9.5], [5.4, 2.93, 9.51], [2.45, 1.87, 10.55], [0.38, 8.89, 10.55], [1.36, 5.01, 10.75], [1.46, 12.04, 10.75], [3.56, 4.78, 11.35], [4.93, 11.81, 11.36], [4.22, 9.82, 11.39], [4.27, 2.8, 11.39], [5.16, 0.82, 11.6], [3.32, 7.84, 11.6], [0.52, 3.42, 12.3], [2.31, 10.44, 12.3], [1.44, 8.44, 12.5], [1.39, 1.42, 12.5], [2.11, 13.48, 12.58], [0.72, 6.46, 12.58], [4.3, 13.27, 13.2], [4.19, 6.24, 13.2], [3.21, 2.41, 13.29], [5.28, 9.43, 13.29], [2.45, 8.33, 14.47], [0.38, 1.31, 14.47], [1.36, 11.52, 14.56], [1.47, 4.49, 14.56], [3.55, 11.3, 15.18], [4.94, 4.28, 15.18], [4.22, 2.29, 15.25], [4.27, 9.32, 15.25], [5.14, 7.32, 15.46], [3.35, 0.29, 15.46], [0.52, 9.91, 16.17], [2.31, 2.89, 16.17], [1.44, 0.89, 16.38], [1.39, 7.91, 16.38], [2.11, 5.93, 16.45], [0.72, 12.95, 16.45], [4.3, 5.71, 17.07], [4.19, 12.74, 17.07], [3.21, 8.9, 17.16], [5.28, 1.88, 17.16], [2.45, 0.78, 18.35], [0.38, 7.8, 18.35], [1.36, 3.96, 18.44], [1.47, 10.99, 18.44], [3.55, 3.75, 19.06], [4.94, 10.77, 19.06], [4.22, 8.79, 19.13], [4.27, 1.76, 19.13], [5.14, 13.81, 19.34], [3.35, 6.79, 19.34], [0.52, 2.36, 20.05], [2.31, 9.38, 20.05], [1.44, 7.38, 20.26], [1.39, 0.36, 20.26], [2.11, 12.42, 20.33], [0.72, 5.4, 20.33], [4.3, 12.2, 20.95], [4.19, 5.18, 20.95], [3.21, 1.35, 21.04], [5.28, 8.37, 21.04], [2.45, 7.27, 22.22], [0.38, 0.25, 22.22], [1.36, 10.46, 22.31], [1.47, 3.43, 22.31], [3.55, 10.24, 22.93], [4.94, 3.22, 22.93], [4.22, 1.23, 23.01], [4.27, 8.26, 23.01], [5.14, 6.26, 23.21], [3.35, 13.28, 23.21], [0.51, 8.83, 23.9], [2.27, 1.84, 23.95], [1.41, 13.87, 24.11], [1.42, 6.84, 24.13], [2.09, 4.84, 24.16], [0.74, 11.87, 24.23], [4.26, 4.64, 24.78], [4.19, 11.69, 24.77], [3.24, 7.88, 24.88], [5.25, 0.77, 24.96], [2.31, 13.95, 26.12], [0.59, 6.79, 26.17], [1.31, 2.67, 26.09], [1.56, 9.92, 26.09], [3.41, 2.69, 26.78], [5.04, 9.67, 26.73], [4.39, 7.67, 26.82], [4.09, 0.71, 27.11], [4.99, 12.71, 27.33], [3.32, 5.84, 26.82], [0.3, 1.28, 27.9], [2.63, 8.52, 27.78], [1.69, 6.66, 28.15], [1.27, 13.36, 27.99], [2.05, 11.4, 27.87], [2.61, 5.24, 29.3], [4.1, 10.86, 28.53], [4.42, 4.33, 28.41], [2.86, 0.33, 28.91], [5.36, 6.68, 28.78], [1.97, 10.66, 49.23], [4.79, 10.29, 49.23], [3.26, 9.44, 48.48], [0.44, 11.5, 48.47], [4.43, 12.58, 47.84], [1.6, 13.04, 47.84], [0.28, 10.71, 46.7], [3.11, 10.23, 46.7], [1.49, 9.28, 46.02], [4.32, 11.66, 46.02], [2.69, 12.56, 45.28], [5.51, 13.07, 45.29], [4.24, 10.72, 44.26], [1.4, 10.23, 44.26], [5.44, 9.3, 43.53], [2.61, 11.64, 43.53], [0.98, 12.57, 42.79], [3.81, 13.06, 42.79], [2.52, 10.72, 41.78], [5.35, 10.23, 41.78], [3.72, 9.3, 41.04], [0.89, 11.64, 41.04], [4.92, 12.57, 40.3], [2.1, 13.06, 40.31], [0.8, 10.72, 39.3], [3.63, 10.23, 39.3], [2.0, 9.3, 38.56], [4.83, 11.64, 38.56], [3.21, 12.57, 37.82], [0.38, 13.06, 37.82], [4.75, 10.72, 36.82], [1.91, 10.23, 36.81], [0.29, 9.3, 36.08], [3.12, 11.64, 36.08], [1.51, 12.57, 35.37], [4.3, 13.08, 35.36], [3.08, 10.74, 34.33], [0.24, 10.22, 34.32], [4.26, 9.27, 33.6], [1.47, 11.66, 33.62], [5.49, 12.59, 33.0], [2.61, 13.09, 32.84], [1.34, 10.76, 31.84], [4.15, 10.24, 31.87], [2.42, 9.21, 31.25], [5.35, 11.72, 31.32], [3.8, 12.47, 30.54], [0.9, 12.95, 30.32], [1.97, 1.29, 49.23], [4.79, 0.92, 49.23], [3.26, 0.08, 48.48], [0.44, 2.13, 48.47], [4.43, 3.22, 47.84], [1.6, 3.68, 47.84], [0.28, 1.34, 46.7], [3.11, 0.87, 46.7], [1.49, 13.96, 46.02], [4.32, 2.3, 46.02], [2.69, 3.2, 45.28], [5.51, 3.7, 45.29], [4.24, 1.35, 44.26], [1.4, 0.86, 44.26], [5.44, 13.98, 43.53], [2.61, 2.28, 43.53], [0.98, 3.2, 42.79], [3.81, 3.69, 42.79], [2.52, 1.35, 41.78], [5.35, 0.86, 41.78], [3.72, 13.98, 41.04], [0.89, 2.28, 41.04], [4.92, 3.2, 40.3], [2.1, 3.69, 40.31], [0.8, 1.35, 39.3], [3.63, 0.86, 39.3], [2.0, 13.98, 38.56], [4.83, 2.28, 38.56], [3.21, 3.2, 37.82], [0.38, 3.69, 37.82], [4.75, 1.35, 36.82], [1.91, 0.86, 36.81], [0.29, 13.98, 36.08], [3.12, 2.28, 36.08], [1.48, 3.18, 35.35], [4.3, 3.72, 35.34], [3.04, 1.36, 34.32], [0.21, 0.85, 34.33], [4.21, 14.0, 33.6], [1.41, 2.25, 33.58], [5.41, 3.15, 32.93], [2.57, 3.71, 32.88], [1.34, 1.31, 31.77], [4.22, 0.78, 31.78], [2.6, 13.98, 30.93], [5.31, 2.29, 31.18], [3.71, 3.1, 30.46], [0.78, 3.59, 30.43], [1.97, 5.97, 49.23], [4.79, 5.61, 49.23], [3.26, 4.76, 48.48], [0.44, 6.82, 48.47], [4.43, 7.9, 47.84], [1.6, 8.36, 47.84], [0.28, 6.03, 46.7], [3.11, 5.55, 46.7], [1.49, 4.59, 46.02], [4.32, 6.98, 46.02], [2.69, 7.88, 45.28], [5.51, 8.38, 45.29], [4.24, 6.03, 44.26], [1.4, 5.54, 44.26], [5.44, 4.62, 43.53], [2.61, 6.96, 43.53], [0.98, 7.88, 42.79], [3.81, 8.37, 42.79], [2.52, 6.03, 41.78], [5.35, 5.54, 41.78], [3.72, 4.62, 41.04], [0.89, 6.96, 41.04], [4.92, 7.88, 40.3], [2.1, 8.37, 40.31], [0.8, 6.03, 39.3], [3.63, 5.54, 39.3], [2.0, 4.62, 38.56], [4.83, 6.96, 38.56], [3.21, 7.88, 37.82], [0.38, 8.37, 37.82], [4.75, 6.03, 36.82], [1.91, 5.54, 36.81], [0.29, 4.62, 36.08], [3.12, 6.96, 36.08], [1.46, 7.85, 35.35], [4.32, 8.39, 35.36], [3.02, 6.04, 34.31], [0.19, 5.53, 34.32], [4.22, 4.65, 33.54], [1.36, 6.92, 33.55], [5.41, 7.88, 32.83], [2.58, 8.39, 32.98], [1.24, 6.07, 31.76], [4.14, 5.54, 31.75], [2.36, 4.52, 31.08], [5.25, 7.09, 30.91], [3.69, 8.1, 30.43], [0.92, 8.46, 30.39]], "relaxed_positions_A": [[2.27, 9.86, 6.77], [0.56, 2.83, 6.77], [1.36, 12.48, 6.78], [1.47, 5.46, 6.78], [3.52, 12.43, 7.41], [4.97, 5.41, 7.42], [4.4, 3.39, 7.66], [4.09, 10.41, 7.66], [5.06, 8.5, 7.67], [3.43, 1.47, 7.67], [0.34, 11.11, 8.38], [2.49, 4.09, 8.39], [1.53, 2.01, 8.52], [1.3, 9.03, 8.53], [2.02, 7.03, 8.44], [0.81, 0.0, 8.44], [4.2, 6.82, 9.14], [4.28, 13.84, 9.13], [3.08, 9.96, 9.5], [5.4, 2.93, 9.51], [2.45, 1.87, 10.55], [0.38, 8.89, 10.55], [1.36, 5.01, 10.75], [1.46, 12.04, 10.75], [3.56, 4.78, 11.35], [4.93, 11.81, 11.36], [4.22, 9.82, 11.39], [4.27, 2.8, 11.39], [5.16, 0.82, 11.6], [3.32, 7.84, 11.6], [0.52, 3.42, 12.3], [2.31, 10.44, 12.3], [1.44, 8.44, 12.5], [1.39, 1.42, 12.5], [2.11, 13.48, 12.58], [0.72, 6.46, 12.58], [4.3, 13.27, 13.2], [4.19, 6.24, 13.2], [3.21, 2.41, 13.29], [5.28, 9.43, 13.29], [2.45, 8.33, 14.47], [0.38, 1.31, 14.47], [1.36, 11.52, 14.56], [1.47, 4.49, 14.56], [3.55, 11.3, 15.18], [4.94, 4.28, 15.18], [4.22, 2.29, 15.25], [4.27, 9.32, 15.25], [5.14, 7.32, 15.46], [3.35, 0.29, 15.46], [0.52, 9.91, 16.17], [2.31, 2.89, 16.17], [1.44, 0.89, 16.38], [1.39, 7.91, 16.38], [2.11, 5.93, 16.45], [0.72, 12.95, 16.45], [4.3, 5.71, 17.07], [4.19, 12.74, 17.07], [3.21, 8.9, 17.16], [5.28, 1.88, 17.16], [2.45, 0.78, 18.35], [0.38, 7.8, 18.35], [1.36, 3.96, 18.44], [1.47, 10.99, 18.44], [3.55, 3.75, 19.06], [4.94, 10.77, 19.06], [4.22, 8.79, 19.13], [4.27, 1.76, 19.13], [5.14, 13.81, 19.34], [3.35, 6.79, 19.34], [0.52, 2.36, 20.05], [2.31, 9.38, 20.05], [1.44, 7.38, 20.26], [1.39, 0.36, 20.26], [2.11, 12.42, 20.33], [0.72, 5.4, 20.33], [4.3, 12.2, 20.95], [4.19, 5.18, 20.95], [3.21, 1.35, 21.04], [5.28, 8.37, 21.04], [2.45, 7.27, 22.22], [0.38, 0.25, 22.22], [1.36, 10.46, 22.31], [1.47, 3.43, 22.31], [3.55, 10.24, 22.93], [4.94, 3.22, 22.93], [4.22, 1.23, 23.01], [4.27, 8.26, 23.01], [5.14, 6.26, 23.21], [3.35, 13.28, 23.21], [0.53, 8.84, 23.88], [2.26, 1.84, 23.93], [1.41, 13.87, 24.11], [1.42, 6.84, 24.13], [2.11, 4.84, 24.15], [0.73, 11.88, 24.22], [4.26, 4.63, 24.79], [4.2, 11.71, 24.78], [3.25, 7.88, 24.87], [5.23, 0.75, 24.95], [2.27, 14.01, 26.11], [0.61, 6.81, 26.16], [1.32, 2.65, 26.12], [1.56, 9.93, 26.07], [3.42, 2.69, 26.77], [5.06, 9.67, 26.71], [4.4, 7.68, 26.79], [4.09, 0.71, 27.11], [4.97, 12.71, 27.31], [3.33, 5.85, 26.82], [0.29, 1.27, 27.93], [2.64, 8.54, 27.77], [1.71, 6.7, 28.18], [1.26, 13.36, 27.98], [2.05, 11.42, 27.85], [2.64, 5.27, 29.3], [4.1, 10.86, 28.51], [4.43, 4.37, 28.41], [2.86, 0.34, 28.89], [5.36, 6.67, 28.76], [1.98, 10.66, 49.23], [4.8, 10.29, 49.22], [3.27, 9.44, 48.47], [0.45, 11.5, 48.47], [4.44, 12.58, 47.83], [1.61, 13.05, 47.83], [0.29, 10.71, 46.7], [3.12, 10.23, 46.7], [1.5, 9.28, 46.02], [4.33, 11.67, 46.02], [2.7, 12.56, 45.28], [5.52, 13.07, 45.28], [4.25, 10.72, 44.26], [1.41, 10.23, 44.26], [5.45, 9.3, 43.52], [2.62, 11.64, 43.52], [0.99, 12.57, 42.78], [3.82, 13.06, 42.79], [2.53, 10.72, 41.78], [5.36, 10.23, 41.78], [3.73, 9.3, 41.04], [0.9, 11.64, 41.04], [4.93, 12.57, 40.3], [2.11, 13.06, 40.3], [0.81, 10.72, 39.3], [3.64, 10.23, 39.29], [2.01, 9.3, 38.56], [4.84, 11.64, 38.56], [3.22, 12.57, 37.82], [0.39, 13.06, 37.82], [4.76, 10.72, 36.81], [1.92, 10.23, 36.81], [0.3, 9.3, 36.08], [3.13, 11.64, 36.08], [1.52, 12.57, 35.34], [4.31, 13.08, 35.34], [3.08, 10.74, 34.32], [0.24, 10.22, 34.31], [4.27, 9.28, 33.59], [1.48, 11.66, 33.6], [5.49, 12.6, 32.97], [2.62, 13.09, 32.8], [1.33, 10.75, 31.81], [4.14, 10.24, 31.85], [2.43, 9.2, 31.22], [5.34, 11.72, 31.3], [3.8, 12.46, 30.5], [0.9, 12.95, 30.29], [1.98, 1.29, 49.23], [4.8, 0.93, 49.22], [3.27, 0.08, 48.47], [0.45, 2.14, 48.47], [4.44, 3.22, 47.83], [1.61, 3.68, 47.83], [0.29, 1.35, 46.7], [3.12, 0.87, 46.7], [1.5, 13.96, 46.02], [4.33, 2.3, 46.02], [2.7, 3.2, 45.28], [5.52, 3.7, 45.28], [4.25, 1.35, 44.26], [1.41, 0.86, 44.26], [5.45, 13.99, 43.52], [2.62, 2.28, 43.52], [0.99, 3.2, 42.78], [3.82, 3.69, 42.79], [2.53, 1.35, 41.78], [5.36, 0.86, 41.78], [3.73, 13.99, 41.04], [0.9, 2.28, 41.04], [4.93, 3.2, 40.3], [2.11, 3.69, 40.3], [0.81, 1.35, 39.3], [3.64, 0.86, 39.29], [2.01, 13.99, 38.56], [4.84, 2.28, 38.56], [3.22, 3.2, 37.82], [0.39, 3.69, 37.82], [4.76, 1.35, 36.81], [1.92, 0.86, 36.81], [0.3, 13.99, 36.08], [3.13, 2.28, 36.08], [1.49, 3.18, 35.34], [4.31, 3.72, 35.33], [3.04, 1.37, 34.3], [0.21, 0.85, 34.31], [4.22, 14.0, 33.59], [1.41, 2.25, 33.57], [5.42, 3.15, 32.91], [2.57, 3.7, 32.85], [1.34, 1.32, 31.74], [4.22, 0.79, 31.76], [2.6, 13.98, 30.91], [5.31, 2.3, 31.16], [3.71, 3.09, 30.42], [0.76, 3.61, 30.4], [1.98, 5.98, 49.23], [4.8, 5.61, 49.22], [3.27, 4.76, 48.47], [0.45, 6.82, 48.47], [4.44, 7.9, 47.83], [1.61, 8.36, 47.83], [0.29, 6.03, 46.7], [3.12, 5.55, 46.7], [1.5, 4.6, 46.02], [4.33, 6.98, 46.02], [2.7, 7.88, 45.28], [5.52, 8.39, 45.28], [4.25, 6.04, 44.26], [1.41, 5.55, 44.26], [5.45, 4.62, 43.52], [2.62, 6.96, 43.52], [0.99, 7.89, 42.78], [3.82, 8.38, 42.79], [2.53, 6.04, 41.78], [5.36, 5.55, 41.78], [3.73, 4.62, 41.04], [0.9, 6.96, 41.04], [4.93, 7.89, 40.3], [2.11, 8.38, 40.3], [0.81, 6.04, 39.3], [3.64, 5.55, 39.29], [2.01, 4.62, 38.56], [4.84, 6.96, 38.56], [3.22, 7.89, 37.82], [0.39, 8.38, 37.82], [4.76, 6.04, 36.81], [1.92, 5.55, 36.81], [0.3, 4.62, 36.08], [3.13, 6.96, 36.08], [1.47, 7.86, 35.34], [4.33, 8.39, 35.34], [3.02, 6.05, 34.3], [0.19, 5.53, 34.31], [4.22, 4.65, 33.53], [1.36, 6.93, 33.55], [5.42, 7.89, 32.8], [2.59, 8.39, 32.95], [1.25, 6.07, 31.74], [4.14, 5.53, 31.73], [2.35, 4.52, 31.07], [5.25, 7.08, 30.9], [3.7, 8.1, 30.39], [0.95, 8.43, 30.33]], "largest_force_eV_per_A": 0.029}, "notes_on_the_results": {"warnings": ["The joined cell has rearranged, moving an atom of O in Pb₂O₃ by 2.5 Å, and another search could end elsewhere."]}, "run_times": ["structure search with the learned potential PET-MAD and D3 (264 atoms): 641 s on 16 vCPUs (AMD EPYC).", "r²SCAN+rVV10 potentials and edges of a bulk crystal in our DFT code, 2 runs (6 to 20 atoms): 3 to 25 s each on 16 vCPUs (AMD EPYC, Intel Xeon).", "HSE06 band edges of a bulk crystal in our DFT code (20 atoms): 13 s on 60 vCPUs (AMD EPYC).", "HSE06 band edges of a bulk crystal in our DFT code (6 atoms): 5 s on 16 vCPUs (Intel Xeon).", "r²SCAN+rVV10 relaxation of a slab in our DFT code, 3 runs (120 to 264 atoms): 121 to 1,169 s each on 16 vCPUs (AMD EPYC).", "r²SCAN+rVV10 single point of a slab in our DFT code, 3 runs (120 to 264 atoms): 59 to 342 s each on 16 vCPUs (AMD EPYC)."]}